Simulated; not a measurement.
{"reaction": "Ru(MeCp)2 + HCl → Ru(MeCp)Cl + MeCpH", "what": "Protolysis in the gas: the Cl of HCl takes the place of MeCp on Ru, and that leaves with its H.", "abbreviations": {"MeCpH": "1-methylcyclopentadiene, C6H8", "MeCp": "methylcyclopentadienyl, C6H7"}, "about": "One reaction of two uncharged molecules in the gas. The first is a precursor for atomic layer or chemical vapour deposition, a fragment of one or the product of its earlier exchanges, and the other a co-reactant, etchant, by-product or radical that it may meet. Such reactions run where doses overlap, and are only analogues of those on a surface. The reaction was listed by rule, so the same pair may react faster in another way, and its molecules may never have been made. Each is taken as a monomer, though some, such as BH3 and many of Al's, dimerise. Formulas show which atoms are joined, and no multiple bonds.", "method": {"program": "PySCF 2.15.1, in Gaussian basis sets with density fitting. Elements beyond Kr have scalar-relativistic core potentials, and lighter ones no relativity.", "search": "The learned potential OrbMol-v2 searched each molecule's shapes, conformers and spins. It sought the path from random guesses with the bonds half made, and by drawing the free molecules together, and followed each saddle down on both sides. Isomers of one complex are taken to interconvert freely.", "structures": "The lowest few forms of each molecule and the lowest path's saddles were relaxed in ωB97X-D3(BJ), in def2-TZVP with def2-SVP on C and H. So were that path's intermediates, and the reactants' complex and the deepest one where the potential binds them by over 34 kJ/mol, in one whole spin. That functional also gave the harmonic vibrations (by finite differences), the dipoles, the Mayer bond orders and the Hirshfeld charges, whose free atoms are spherical, spin-restricted Hartree–Fock ones.", "energies": "Single points on those structures in def2-TZVPD, with no counterpoise correction. ωB97M-V is the main method, and each molecule has the spin that is lowest in it. Open shells are unrestricted, and so is a singlet saddle, pair's complex or molecule with a partly filled d shell, where ωB97X-D3(BJ) finds that lower. Those states were tested for stability only in that functional, from which the others start. The d⁰ molecules of Cr, Ru and Os were tested too, unless a doubt says otherwise, but are taken as open shells only where all four functionals prefer that by 8 kJ/mol or more, since exact exchange favours it. Other singlet molecules are restricted and untested. r²SCAN has no exact exchange, and usually puts barriers too low. Spin–orbit coupling is left out, but for the levels of free O, OH and halogen atoms, which are from separate first-order PBE0 runs in our DFT code.", "thermal_terms": "Ideal gases at 1 bar, of rigid rotors with unscaled harmonic vibrations, each in one conformer. The entropy of modes under about 100 cm⁻¹ is damped by Grimme's formula. All the methods share these terms.", "rates": "Transition-state theory from the free reactants over each saddle, with Eckart's tunnelling. That is in series with their meeting, as hard spheres 5 Å across, and with the products' parting, by detailed balance with such a meeting (or for a single product, with its falling apart at kT/h). They're forward rates, in the limit of high pressure, with any complex in a steady state. An error of 10 kJ/mol changes one eightfold at 300 °C. The shared entropies' error can be tenfold too, and isn't in the spread."}, "known_errors": ["Against measurements on small molecules, ωB97M-V missed three of our five marks. Its reaction enthalpies are off by 7 kJ/mol on average (8%) in 27 cases with no transition metal, which passed, and by 20 (24%) in 14 with one, which missed. Its 16 rates of abstraction are off threefold on average, which passed. Its 12 other rates are off twentyfold, and their changes between like cases by 106%, which missed. The worst are its only two of transition metals: Ti(NMe2)4 with NH3 is ten million times too slow, for no known reason, and Fe(CO)4 with H2, which changes spin, 20,000 times too fast. Its 20 activation energies are off by 7 kJ/mol (42%), which missed. In that order CCSD(T), which lacks that Ti case, is off by 6%, 16%, elevenfold, eightfold and 21%. Four more cases have no calculated rate. Nearly all the rates are of silanes and germanes, and none is of Mo, W, Ru, Rh or Ir, nor of an exchange between centres, a silylation, an addition to an oxo or a transfer of O.", "In 47 random cases with a rate, most of them small, a separate search from other random starts gave one over ten times higher in 1 (2%), by 300,000 times, and over ten times lower in 2.", "DFT refines only the potential's lowest saddle for a stage, unless that fails. "], "molecules": {"Ru(MeCp)2": {"spin": "singlet", "reacting_bonds": ["Ru–C 2.16 Å, order 0.49; summed over that group's 5 donor atoms, 2.42"], "charges_e": ["Ru +0.30"], "dipole_D": 0.61, "symmetry_number": 2}, "HCl": {"spin": "singlet", "reacting_bonds": ["H–Cl 1.28 Å, order 0.99"], "dipole_D": 1.26, "symmetry_number": 1}, "Ru(MeCp)Cl": {"spin": "singlet", "reacting_bonds": ["Ru–Cl 2.26 Å, order 0.88"], "charges_e": ["Ru +0.32"], "dipole_D": 4.54, "symmetry_number": 1}, "MeCpH": {"spin": "singlet", "reacting_bonds": ["H–C 1.11 Å, order 0.92"], "dipole_D": 0.74, "symmetry_number": 1}}, "reaction_enthalpy_at_298_K_kJ_mol": {"ωB97M-V": 193.5, "PW6B95-D3(BJ)": 191.9, "PBE0-D3(BJ)": 190.3, "r²SCAN-D4": 181.0, "range": "12.5 kJ/mol, 7% of their mean size", "signs": "agree"}, "of_which_zero_point_kJ_mol": 5.7, "reaction_entropy_at_298_K_J_mol_K": 74.5, "ωB97M-V_reaction_free_energy_at_1_bar_kJ_mol": {"100 °C": 165.9, "200 °C": 159.1, "300 °C": 152.5, "400 °C": 146.1}, "paths": [{"whole_spin": "singlet", "tries": 208, "path": "The lowest found. A lower one may exist.", "stages": [{"saddle_between": "the reactants' complex and the products' complex, by descents on the potential, whose saddle is like this one", "imaginary_mode_cm-1": "328i", "enthalpy_over_the_free_reactants_at_298_K_kJ_mol": {"ωB97M-V": 139.0, "PW6B95-D3(BJ)": 131.4, "PBE0-D3(BJ)": 128.2, "r²SCAN-D4": 115.0, "range": "24.0 kJ/mol, 19% of their mean size", "signs": "agree"}, "of_which_zero_point_kJ_mol": 8.8, "entropy_at_298_K_J_mol_K": -137.3, "parting": ["Ru–C 2.17 Å, order 0.49; summed over that group's 5 donor atoms, 2.06", "H–Cl 2.13 Å, order 0.16"], "forming": ["Ru–Cl 3.30 Å, order 0.19", "H–C 1.15 Å, order 0.77"], "charge_on_the_first_reactants_atoms_e": 0.5, "structure_Å": "Ru 0.00 0.00 0.00; C 2.48 -1.54 1.52; H 3.29 -1.10 0.93; H 2.80 -2.53 1.87; H 2.27 -0.90 2.39; C 1.23 -1.66 0.70; C 1.14 -1.68 -0.72; H 1.98 -1.58 -1.41; C -0.25 -1.79 -1.08; H -0.65 -1.84 -2.09; C -1.01 -1.94 0.13; H -2.09 -2.05 0.20; C -0.11 -1.83 1.22; H -0.37 -1.79 2.27; C -2.44 1.91 1.24; H -2.76 2.96 1.34; H -3.30 1.30 0.93; H -2.07 1.56 2.23; C -1.32 1.81 0.25; C 0.07 2.32 0.53; H 0.14 3.38 0.84; C 0.83 1.89 -0.69; H 1.89 2.07 -0.85; C -0.07 1.40 -1.65; H 0.18 1.10 -2.67; C -1.39 1.35 -1.07; H -2.28 0.96 -1.56; Cl 0.27 0.59 3.23; H 0.43 1.76 1.46"}], "lowest_complexes_found": [{"what": "the products' complex", "enthalpy_over_the_free_reactants_at_298_K_kJ_mol": {"ωB97M-V": 46.6, "PW6B95-D3(BJ)": 44.9, "PBE0-D3(BJ)": 37.8, "r²SCAN-D4": 23.7, "range": "22.9 kJ/mol, 60% of their mean size", "signs": "agree"}, "entropy_at_298_K_J_mol_K": -137.3, "parting": ["Ru–C 2.12 Å, order 0.55; summed over that group's 5 donor atoms, 2.33", "H–Cl 2.45 Å, order 0.00"], "forming": ["Ru–Cl 2.41 Å, order 0.76", "H–C 1.09 Å, order 0.94"], "charge_on_the_first_reactants_atoms_e": 0.31}]}], "rates": {"°C": [100, 200, 300, 400], "log10_rate_constant_cm3_per_molecule_and_s": {"ωB97M-V": [-33.3, -28.8, -26.0, -24.1], "PW6B95-D3(BJ)": [-32.7, -28.0, -25.4, -23.5], "PBE0-D3(BJ)": [-32.4, -27.7, -25.1, -23.2], "r²SCAN-D4": [-31.0, -26.3, -23.9, -22.2], "range": [2.3, 2.5, 2.1, 1.9]}, "ωB97M-V_log10_chance_per_collision": [-23.8, -19.5, -16.7, -14.8], "ωB97M-V_limited_at_300_°C_by": "a saddle", "ωB97M-V_tunnelling_factor_at_the_highest_saddle": [1.0, 1.0, 1.0, 1.0]}, "run_times": ["search over shapes, conformers and spins, with the learned potential OrbMol-v2 (27 atoms): 186 s on 16 vCPUs (AMD EPYC).", "ωB97X-D3(BJ) relaxations and vibrations, and single points in four functionals, in PySCF, 2 runs (15 to 27 atoms): 3,330 to 5,240 s each on 8 vCPUs (AMD EPYC, Intel Xeon).", "search over shapes, conformers and spins, with the learned potential OrbMol-v2, 3 runs (2 to 15 atoms): 10 to 75 s each on 4 vCPUs (AMD EPYC).", "ωB97X-D3(BJ) relaxations and vibrations, and single points in four functionals, in PySCF, 2 runs (2 to 14 atoms): 8 to 354 s each on 4 vCPUs (AMD EPYC).", "search for a reaction's path, with the learned potential OrbMol-v2, 2 runs (29 atoms): 2,220 to 2,499 s each on 16 vCPUs (AMD EPYC).", "ωB97X-D3(BJ) saddle search and vibrations, and single points in four functionals, in PySCF (29 atoms): 3,134 s on 16 vCPUs (AMD EPYC).", "ωB97X-D3(BJ) relaxation of a complex, its vibrations, and single points in four functionals, in PySCF (29 atoms): 3,211 s on 16 vCPUs (AMD EPYC)."]}